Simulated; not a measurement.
{"property": "how strain changes a point defect's energies", "host": "wurtzite GaN", "formula": "GaN", "defect": "S on a site of N paired with a vacancy of N", "symbol": "S_N–v_N", "method": "Plane-wave PAW DFT, in a supercell of 300 sites with one k-point at Γ, Gaussian smearing of 0.01 eV and no symmetry, at 0 K and without vibrations, dispersion or spin–orbit coupling. Each charge starts from its own lowest site, structure and spin, which a search of many sites, rebonded shapes and random moves had found in r²SCAN and HSE06, without strain and with an older build. HSE06 relaxed the atoms to 0.005 eV/Å without strain, and to 0.01 at each strain of the series. DD-r²SCAN and r²SCAN each moved the atoms again, without strain. Each method has its own lattice and elastic constants, and its cutoff's middle is 510 eV in HSE06, 570 eV in DD-r²SCAN and 570 eV in r²SCAN. DD-r²SCAN is a dielectric-dependent global hybrid on r²SCAN, whose 18.4% of exact exchange is the inverse of r²SCAN's optical permittivity. G₀W₀ gives only the slope of the host's gap, on r²SCAN's orbitals and lattice and among 6×6×2 k-points, and warned that its gap or screening isn't converged. Each relaxed cell was searched for lower electronic states, with an open shell's net spin held. A strained one starts from the unstrained structure and magnetic order, so another form may come lower under strain. Dipoles come from the stress less the perfect supercell's, averaged over the defect's own symmetry. Charged formation energies have Kumagai and Oba's correction, with r²SCAN's static permittivity and its slope in the strain. Their dipoles take the band edge's own slope, in place of the program's estimated offset.", "known_error": "Against measurements, and as a share of their mean size, HSE06 missed the volumes of 12 dopants in Si, Ge, GaAs and diamond by 20% on average, the pressure shifts of 16 levels in Si, Ge, GaAs and InP by 19%, and the traceless dipoles of 6 defects in Si and diamond by 26%, with every clear sign right. Most of those levels' shifts are largely the band's own. No other host was checked, and so no oxide or nitride.", "definitions": "Strain and stress are positive in tension. The conventional cell's a lies along x and its b in the plane of x and y, and tensors are listed as xx, yy, zz, yz, xz and xy. The elastic dipole is minus the formation energy's slope in the strain, with the atoms' chemical potentials fixed. The relaxation volume is that energy's slope in the pressure, where 1 Å³ is 6.24 meV/GPa. It's the crystal's change of volume at a fixed number of sites. An atom's listed neighbours are only its nearest, and may leave out bonds that are over about a tenth longer. So these volumes and the series leave out the new site that a vacancy's atom may take elsewhere, which its formation volume and enthalpy would include. A charged defect's values depend on where its electrons go, and have the Fermi level tied to the valence band's top unless they name the conduction band. Where a strain splits either edge, dipoles and slopes take its mean, while the series takes the highest valence state and the lowest conduction one. Under biaxial strain the crystal is a film on the named plane with a free face, and under uniaxial stress a bar along the named direction with free sides, both by linear elasticity. Slopes are for the printed orientation under each equivalent plane or direction. The series takes at each sign the one that lowers the energy most, as if the defect could turn. Each charge is oriented and turned by itself, so the difference of two charges' printed slopes needn't be a level's. The values hold only for the printed form and its copies under the host's symmetry. Any form on an unlike site or along an unlike bond (basal instead of along c, or the reverse) wasn't strained, though it can lie close in energy and have slopes of the other sign.", "notes": ["At the charge +2: In the search this pair lay above its separated parts at every Fermi level, so it isn't bound, and would last only while they can't move."], "host_crystal": {"space_group": "P6_3mc", "a_b_c_Å": {"HSE06": [3.185, 3.185, 5.178], "DD-r²SCAN": [3.171, 3.171, 5.157], "r²SCAN": [3.184, 3.184, 5.184]}, "volume_per_atom_Å3": {"HSE06": 11.37, "DD-r²SCAN": 11.23, "r²SCAN": 11.38}, "bulk_modulus_GPa": {"HSE06": 199, "DD-r²SCAN": 209, "r²SCAN": 196}, "elastic_constants_in_HSE06_GPa": {"C11": 368, "C12": 134, "C13": 96, "C33": 402, "C44": 101, "C66": 117}, "band_gap_eV": {"HSE06": 3.22, "DD-r²SCAN": 3.81, "r²SCAN": 2.37}, "gap_under_pressure_meV_per_GPa": {"HSE06": 38.6, "DD-r²SCAN": 37.6, "r²SCAN": 35.7, "G₀W₀": 46.2}, "dipole_to_add_per_unit_charge_for_the_conduction_band_in_HSE06_eV": [5.9, 5.9, 11.2, 0.0, 0.0, 0.0]}, "states": [{"charge": 2, "net_spin_μB": 0, "structure_in_HSE06": {"point_group_within_0.1_Å": "1", "in_words": "One S has 4 Ga at 2.26 to 2.29 Å, and lies on a site of N, which in the perfect crystal has 4 neighbours at a mean 1.95 Å. A site of N, which in the perfect crystal has 4 neighbours at a mean 1.95 Å, is empty, with 1 Ga at 1.70 Å and 3 Ga at 2.00 to 2.16 Å from its middle. The host's other largest moves are Ga by 0.43 Å and Ga by 0.33 Å.", "nearest_atoms_Å": ["S 0.78 1.34 -0.01", "Ga 0.68 -0.82 0.71", "Ga -0.76 -3.22 0.68", "Ga -2.48 -0.35 0.71", "Ga -0.77 -1.34 -2.16", "Ga -1.01 2.48 0.75", "Ga 0.81 1.44 -2.28", "Ga 2.62 2.46 0.74"]}, "Bader_charges_and_volumes_in_HSE06": "S -1.06 e and 20.8 Å³; the perfect host's Ga +1.69 e and 9.1 Å³; the perfect host's N -1.69 e and 13.7 Å³", "elastic_dipole_eV": {"HSE06": [16.1, 16.6, 14.1, -0.6, -1.0, -1.9], "DD-r²SCAN": [16.6, 17.2, 14.5, -0.6, -1.1, -2.0], "r²SCAN": [16.3, 16.9, 14.0, -0.6, -1.1, -1.9]}, "relaxation_volume_Å3": {"HSE06": 12.6, "DD-r²SCAN": 12.3, "r²SCAN": 12.8}, "relaxation_volume_with_the_Fermi_level_at_the_conduction_band_Å3": {"HSE06": 24.9, "DD-r²SCAN": 24.4, "r²SCAN": 24.3}, "slopes_of_the_formation_energy": {"meV_per_%_of_biaxial_strain": {"(0 0 1)": {"HSE06": -260, "DD-r²SCAN": -267, "r²SCAN": -266}}, "meV_per_%_of_strain_under_uniaxial_stress": {"[1 0 0]": {"HSE06": -85, "DD-r²SCAN": -86, "r²SCAN": -86}, "[1 1 0]": {"HSE06": -68, "DD-r²SCAN": -69, "r²SCAN": -69}, "[0 1 0]": {"HSE06": -112, "DD-r²SCAN": -115, "r²SCAN": -114}}}}, {"charge": 1, "net_spin_μB": 1, "structure_in_HSE06": {"point_group_within_0.04_Å": "1", "in_words": "One S has 4 Ga at 2.26 to 2.34 Å, and lies 0.16 Å from a site of N, which in the perfect crystal has 4 neighbours at a mean 1.95 Å. A site of N, which in the perfect crystal has 4 neighbours at a mean 1.95 Å, is empty, with 1 Ga at 1.72 Å and 3 Ga at 1.93 to 1.97 Å from its middle. The host's other largest moves are Ga by 0.56 Å and Ga by 0.30 Å. The largest moments, in μB, are 0.16 on Ga, 0.14 on Ga, 0.14 on Ga and 0.10 on Ga.", "nearest_atoms_Å": ["S -1.52 -0.03 0.01", "Ga 0.43 -1.08 0.76", "Ga 1.51 1.88 0.55", "Ga 1.51 0.12 -1.98", "Ga 3.06 -0.98 0.69", "Ga -1.67 2.11 0.71", "Ga -1.66 0.03 -2.26", "Ga -3.45 -1.02 0.72"]}, "Bader_charges_and_volumes_in_HSE06": "S -1.07 e and 21.0 Å³", "elastic_dipole_eV": {"HSE06": [10.0, 17.8, 13.6, -3.1, 1.3, -1.6], "DD-r²SCAN": [10.2, 18.2, 13.9, -3.3, 1.3, -1.6], "r²SCAN": [10.0, 17.6, 13.5, -3.0, 1.3, -1.6]}, "relaxation_volume_Å3": {"HSE06": 11.1, "DD-r²SCAN": 10.8, "r²SCAN": 11.2}, "relaxation_volume_with_the_Fermi_level_at_the_conduction_band_Å3": {"HSE06": 17.3, "DD-r²SCAN": 16.9, "r²SCAN": 16.9}, "slopes_of_the_formation_energy": {"meV_per_%_of_biaxial_strain": {"(0 0 1)": {"HSE06": -213, "DD-r²SCAN": -217, "r²SCAN": -212}}, "meV_per_%_of_strain_under_uniaxial_stress": {"[1 0 0]": {"HSE06": -21, "DD-r²SCAN": -20, "r²SCAN": -22}, "[1 1 0]": {"HSE06": -80, "DD-r²SCAN": -81, "r²SCAN": -79}, "[0 1 0]": {"HSE06": -116, "DD-r²SCAN": -118, "r²SCAN": -114}}}}, {"charge": 0, "net_spin_μB": 0, "structure_in_HSE06": {"point_group_within_0.1_Å": "m", "in_words": "One S has 4 Ga at 2.27 to 2.40 Å, and lies 0.22 Å from a site of N, which in the perfect crystal has 4 neighbours at a mean 1.95 Å. A site of N, which in the perfect crystal has 4 neighbours at a mean 1.95 Å, is empty, with 4 Ga at 1.71 to 1.97 Å from its middle. The host's other largest moves are Ga by 0.66 Å and Ga by 0.32 Å.", "nearest_atoms_Å": ["S 0.00 0.88 1.19", "Ga 0.00 0.83 -1.21", "Ga -1.34 -1.90 -0.48", "Ga 1.34 -1.90 -0.48", "Ga 0.00 -0.70 -3.15", "Ga 0.00 -1.17 2.15", "Ga 1.78 1.98 2.08", "Ga -1.78 1.98 2.08"]}, "Bader_charges_and_volumes_in_HSE06": "S -1.07 e and 21.1 Å³", "elastic_dipole_eV": {"HSE06": [4.2, 18.3, 19.1, -8.0, 0.0, 0.0], "DD-r²SCAN": [4.1, 18.8, 19.6, -8.2, 0.0, 0.0], "r²SCAN": [4.0, 17.7, 18.8, -7.7, 0.0, 0.0]}, "relaxation_volume_Å3": {"HSE06": 11.2, "DD-r²SCAN": 10.9, "r²SCAN": 11.0}, "slopes_of_the_formation_energy": {"meV_per_%_of_biaxial_strain": {"(0 0 1)": {"HSE06": -134, "DD-r²SCAN": -135, "r²SCAN": -129}}, "meV_per_%_of_strain_under_uniaxial_stress": {"[1 0 0]": {"HSE06": 48, "DD-r²SCAN": 52, "r²SCAN": 47}, "[1 1 0], [0 1 0]": {"HSE06": -92, "DD-r²SCAN": -94, "r²SCAN": -89}}}}], "levels": [{"transition": "(+2/+1)", "above_the_valence_band_eV": {"HSE06": 2.41, "DD-r²SCAN": 2.58, "r²SCAN": 1.77}, "growth_of_its_distance_from_the_valence_band_meV_per_GPa": {"HSE06": -9, "DD-r²SCAN": -9, "r²SCAN": -10}, "growth_of_its_distance_from_the_conduction_band_meV_per_GPa": {"HSE06": 48, "DD-r²SCAN": 47, "r²SCAN": 46}}, {"transition": "(+1/0)", "notes": ["These charges' lowest forms are different centres, on unlike sites, along unlike axes or with their parts exchanged. So this level and its shifts hold only if the defect can move from one to the other."], "above_the_valence_band_eV": {"HSE06": 2.57, "DD-r²SCAN": 2.85, "r²SCAN": 2.0}, "growth_of_its_distance_from_the_valence_band_meV_per_GPa": {"HSE06": 1, "DD-r²SCAN": 0, "r²SCAN": -1}, "growth_of_its_distance_from_the_conduction_band_meV_per_GPa": {"HSE06": 38, "DD-r²SCAN": 37, "r²SCAN": 37}}], "agreement_of_the_methods": "Each of the defect's volumes and slopes has 3 methods. Of the 19 that aren't close to zero, they agree on every sign, and their range is a median 3% of the largest size. They agree on the order of the charges' volumes.", "series_in_HSE06": {"hydrostatic_pressure": {"volume_change_%": [-1.5, 0.0, 1.5], "pressure_GPa": [3.09, 0.0, -2.88], "band_gap_eV": [3.341, 3.225, 3.11], "charge_+2": {"change_in_formation_energy_meV": [230, 0, -236], "the_same_at_the_conduction_band_meV": [462, 0, -466], "mean_distance_from_S_to_its_4_nearest_Ga_Å": [2.262, 2.273, 2.285], "mean_distance_from_an_empty_site_of_N_to_its_neighbours_Å": [1.962, 1.987, 2.015]}, "charge_+1": {"change_in_formation_energy_meV": [203, 0, -210], "the_same_at_the_conduction_band_meV": [319, 0, -325], "mean_distance_from_S_to_its_4_nearest_Ga_Å": [2.278, 2.29, 2.302], "mean_distance_from_an_empty_site_of_N_to_its_neighbours_Å": [1.876, 1.899, 1.921]}, "charge_0": {"change_in_formation_energy_meV": [206, 0, -211], "mean_distance_from_S_to_its_4_nearest_Ga_Å": [2.292, 2.304, 2.317], "mean_distance_from_an_empty_site_of_N_to_its_neighbours_Å": [1.818, 1.834, 1.85]}, "(+2/+1)_above_the_valence_band_eV": [2.387, 2.413, 2.44], "(+1/0)_between_different_centres_above_the_valence_band_eV": [2.569, 2.566, 2.565]}, "biaxial_strain_on_(0 0 1)": {"strain_%": [-2.0, -1.0, 0.0, 1.0, 2.0], "stress_GPa": [-9.77, -4.71, 0.0, 4.37, 8.4], "volume_change_per_unit_strain": 1.52, "band_gap_eV": [3.321, 3.282, 3.225, 3.094, 2.944], "rise_of_the_valence_top_beyond_its_mean_slope_meV": [15, 4, 0, 62, 137], "charge_+2": {"change_in_formation_energy_meV": [503, 256, 0, -148, -293], "the_same_at_the_conduction_band_meV": [695, 370, 0, -410, -855], "mean_distance_from_S_to_its_4_nearest_Ga_Å": [2.251, 2.262, 2.273, 2.286, 2.298], "mean_distance_from_an_empty_site_of_N_to_its_neighbours_Å": [1.949, 1.967, 1.987, 2.01, 2.032]}, "charge_+1": {"change_in_formation_energy_meV": [377, 202, 0, -164, -337], "the_same_at_the_conduction_band_meV": [473, 259, 0, -295, -618], "mean_distance_from_S_to_its_4_nearest_Ga_Å": [2.264, 2.277, 2.29, 2.303, 2.317], "mean_distance_from_an_empty_site_of_N_to_its_neighbours_Å": [1.863, 1.88, 1.899, 1.917, 1.936]}, "charge_0": {"change_in_formation_energy_meV": [184, 114, 0, -151, -334], "mean_distance_from_S_to_its_4_nearest_Ga_Å": [2.288, 2.296, 2.304, 2.313, 2.323], "mean_distance_from_an_empty_site_of_N_to_its_neighbours_Å": [1.798, 1.816, 1.834, 1.852, 1.869]}, "(+2/+1)_above_the_valence_band_eV": [2.287, 2.359, 2.413, 2.398, 2.369], "(+1/0)_between_different_centres_above_the_valence_band_eV": [2.374, 2.479, 2.566, 2.579, 2.569]}, "uniaxial_stress_along_[1 0 0]_unless_another_is_named": {"strain_%": [-1.0, 0.0, 1.0], "stress_GPa": [-3.15, 0.0, 3.02], "volume_change_per_unit_strain": 0.52, "band_gap_eV": [3.206, 3.225, 3.166], "rise_of_the_valence_top_beyond_its_mean_slope_meV": [39, 0, 36], "charge_+2": {"direction": ["[1 1 0]", null, "[0 1 0]"], "change_in_formation_energy_meV": [142, 0, -46], "the_same_at_the_conduction_band_meV": [104, 0, -164], "mean_distance_from_S_to_its_4_nearest_Ga_Å": [2.27, 2.273, 2.279], "mean_distance_from_an_empty_site_of_N_to_its_neighbours_Å": [1.985, 1.987, 1.998]}, "charge_+1": {"direction": ["[1 0 0]", null, "[0 1 0]"], "change_in_formation_energy_meV": [56, 0, -86], "the_same_at_the_conduction_band_meV": [37, 0, -145], "mean_distance_from_S_to_its_4_nearest_Ga_Å": [2.285, 2.29, 2.296], "mean_distance_from_an_empty_site_of_N_to_its_neighbours_Å": [1.897, 1.899, 1.907]}, "charge_0": {"direction": ["[1 0 0]", null, "[1 1 0]"], "change_in_formation_energy_meV": [-53, 0, -98], "mean_distance_from_S_to_its_4_nearest_Ga_Å": [2.302, 2.304, 2.308], "mean_distance_from_an_empty_site_of_N_to_its_neighbours_Å": [1.829, 1.834, 1.841]}, "(+2/+1)_above_the_valence_band_eV": [2.327, 2.413, 2.374], "(+1/0)_between_different_centres_above_the_valence_band_eV": [2.457, 2.566, 2.555]}}, "run_times": ["HSE06 relaxation and search for lower states of the perfect supercell, in the DFT code (300 atoms): 44 s on one H100.", "HSE06 relaxation and search for lower states, in the DFT code, 3 runs (299 atoms): 52 to 71 s each on one H100.", "HSE06 relaxations and searches for lower states under strain of the perfect supercell, in the DFT code, 5 runs (300 atoms): 83 to 145 s each on one H200.", "HSE06 relaxations and searches for lower states under strain, in the DFT code, 3 runs (299 atoms): 315 to 346 s each on one H100.", "DD-r²SCAN relaxation and search for lower states of the perfect supercell, in the DFT code (300 atoms): 58 s on one H200.", "DD-r²SCAN relaxation and search for lower states, in the DFT code, 3 runs (299 atoms): 74 to 98 s each on one H100.", "r²SCAN relaxation and search for lower states of the perfect supercell, in the DFT code (300 atoms): 103 s on 32 vCPUs (AMD EPYC).", "r²SCAN relaxation and search for lower states, in the DFT code, 3 runs (299 atoms): 163 to 521 s each on 32 vCPUs (AMD EPYC 9755, Intel Xeon 6975P-C)."]}